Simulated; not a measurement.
{"property": "segregation of a dopant, solute or vacancy to a planar fault", "host": "Ru", "host_structure": "hcp", "fault": "coherent twin boundary on (1 0 -1 2)", "guest": "Sb on a site of Ru", "series": ["Guests on sites of Ru at the coherent twin boundary on (1 0 -1 2) in hcp Ru"], "definition": "A segregation energy is that of the cell with the guest at a site, less that with it at the reference, 8.2 Å from the fault's middle. A negative one means that the fault binds the guest. The crystal is mirrored across the boundary.", "method": "r²SCAN, with plane waves and PAW, in a fixed periodic cell of 264 sites, in which the faults lie 17 Å apart and the guest 10.3 Å from its images. The learned potential PET-MAD, which knows no charge, relaxed 15 starts, with the guest or its neighbours pushed off each site. r²SCAN relaxed every atom, from each ideal site, keeping each start's symmetry. The plane waves faded out smoothly about a cutoff of 450 eV, with Gaussian smearing of 0.2 eV, and energies are taken to zero width. It was relaxed on 3×3×1 k-points, and its energy is on 6×6×2. The DFT code's search for lower electronic states ran on each final structure, on the coarser mesh, and included magnetic ones. PBEsol and RPBE repeated the main sites as single points on r²SCAN's structures, at 360 and 360 eV. The structures were scaled by 0.996 for PBEsol and 1.011 for RPBE, which brings the pure host to that functional's own volume. There is no spin–orbit coupling, and no vibration or temperature. Neighbours are listed out to 3.22 Å, or to 1.22 times the nearest one's distance if that is more.", "known_errors": "These segregation energies haven't been checked against measurements. Wider or longer cells, or denser k-meshes, moved the energies of ten substitutional solutes in nonmagnetic elemental metals by 0.005 eV (5%) on average, and at most by 0.02. Larger cells weren't tried in compounds. A search with three times the starts and no symmetry changed one of 13 cases drawn at random, none of them an interstitial, by over 0.01 eV. That was Ni in TiN, by 0.06, which can leave its site in several directions. A metal's expansion is an estimate, corrected by the finer mesh's stress and a guessed stiffness, and can differ by 0.05 Å from its relaxed structure's.", "doubts": ["Some of these results are doubtful; see the notes after them."], "segregation_energy_on_the_tighter_site_in_the_fault's_middle_plane_eV": {"r2SCAN": -0.285, "PBEsol": -0.28, "RPBE": -0.261}, "agreement": "The methods agree on the sign. They span 0.024, or 9% of their mean size.", "lowest_site_near_the_fault": {"height_ang": 0.0, "segregation_energy_eV": {"r2SCAN": -0.397, "PBEsol": -0.434, "RPBE": -0.398}}, "sites": [{"height_ang": 0.0, "segregation_energy_eV": {"r2SCAN": -0.285, "PBEsol": -0.28, "RPBE": -0.261}, "r2SCAN": {"without_the_guest": {"neighbours_ang": "4 Ru at 2.530, 1 Ru at 2.589, 4 Ru at 2.641, 2 Ru at 2.704", "bader_charge_e": -0.01}, "neighbours_ang": "4 Ru at 2.593, 4 Ru at 2.671, 1 Ru at 2.717, 2 Ru at 2.817", "move_off_the_site_ang": 0.04, "bader_charge_e": 0.45, "segregation_on_the_coarser_mesh_eV": -0.278}}, {"height_ang": 0.0, "segregation_energy_eV": {"r2SCAN": -0.397, "PBEsol": -0.434, "RPBE": -0.398}, "r2SCAN": {"without_the_guest": {"neighbours_ang": "1 Ru at 2.589, 4 Ru at 2.669, 2 Ru at 2.704, 4 Ru at 2.928, 2 Ru at 2.934", "bader_charge_e": 0.01}, "neighbours_ang": "1 Ru at 2.634, 2 Ru at 2.726, 4 Ru at 2.763, 2 Ru at 2.999, 4 Ru at 3.013", "move_off_the_site_ang": 0.05, "bader_charge_e": 0.38, "segregation_on_the_coarser_mesh_eV": -0.38}}, {"height_ang": -1.31, "segregation_energy_eV": {"r2SCAN": -0.268}, "r2SCAN": {"without_the_guest": {"neighbours_ang": "1 Ru at 2.619, 2 Ru at 2.641, 2 Ru at 2.647, 2 Ru at 2.669, 2 Ru at 2.704, 2 Ru at 2.715, 1 Ru at 2.802", "bader_charge_e": -0.01}, "neighbours_ang": "2 Ru at 2.666, 3 Ru at 2.723, 2 Ru at 2.758, 2 Ru at 2.776, 2 Ru at 2.812, 1 Ru at 2.958", "move_off_the_site_ang": 0.09, "bader_charge_e": 0.39, "segregation_on_the_coarser_mesh_eV": -0.27}}, {"height_ang": -7.66, "segregation_energy_eV": {"r2SCAN": 0.033}, "r2SCAN": {"without_the_guest": {"neighbours_ang": "3 Ru at 2.635, 2 Ru at 2.644, 1 Ru at 2.652, 4 Ru at 2.704, 2 Ru at 2.709", "bader_charge_e": 0.0}, "neighbours_ang": "3 Ru at 2.706, 2 Ru at 2.719, 1 Ru at 2.729, 6 Ru at 2.766", "move_off_the_site_ang": 0.0, "bader_charge_e": 0.42, "segregation_on_the_coarser_mesh_eV": 0.03}}, {"height_ang": -8.18, "role": "the reference", "stands_at_eV": 0.0, "r2SCAN": {"without_the_guest": {"neighbours_ang": "4 Ru at 2.637, 2 Ru at 2.654, 2 Ru at 2.697, 2 Ru at 2.704, 2 Ru at 2.709", "bader_charge_e": 0.0}, "neighbours_ang": "1 Ru at 2.707, 3 Ru at 2.715, 2 Ru at 2.724, 2 Ru at 2.760, 4 Ru at 2.768", "move_off_the_site_ang": 0.0, "bader_charge_e": 0.42}}], "relaxation_volume_at_the_reference_from_the_cell's_pressure_r2SCAN_ang3": 5.8, "clean_fault_r2SCAN": {"energy_mJ_per_m2": 981, "expansion_along_the_normal_ang": 0.09, "volume_for_each_site_ang3": 13.57}, "perfect_crystal_r2SCAN": {"space_group": "P6_3/mmc (194)", "unstrained_cell_to_which_the_indices_refer": {"a_ang": 2.704, "b_ang": 2.704, "c_ang": 4.263, "alpha": 90.0, "beta": 90.0, "gamma": 120.0}, "bulk_modulus_at_fixed_shape_and_sites_GPa": 338}, "structures_r2SCAN": {"about": "The atoms are those nearest the guest, in Å from it, with z along the fault's normal.", "cell_ang": [[8.113, -6.333, 0.0], [8.113, 6.333, 0.0], [0.0, 0.0, 34.85]], "at_a_height_of_0.0_ang": ["Sb 0.000 0.000 0.000", "Ru -1.390 -0.930 -1.981", "Ru -1.390 -0.930 1.981", "Ru 1.390 -0.930 -1.981", "Ru 1.390 -0.930 1.981", "Ru -1.381 1.851 -1.342", "Ru -1.381 1.851 1.342", "Ru 1.381 1.851 -1.342", "Ru 1.381 1.851 1.342", "Ru 0.000 -2.717 0.000", "Ru 2.816 -0.032 0.000", "Ru -2.816 -0.032 0.000", "Ru 0.000 0.828 -3.447", "Ru 0.000 0.828 3.447", "Ru 0.000 3.725 0.000", "Ru 2.688 -2.626 0.000", "Ru -2.688 -2.626 0.000", "Ru 0.000 -2.910 -2.913", "Ru 0.000 -2.910 2.913", "Ru -2.702 0.840 -3.463", "Ru -2.702 0.840 3.463", "Ru 2.702 0.840 -3.463", "Ru 2.702 0.840 3.463", "Ru 0.000 3.419 -2.929", "Ru 0.000 3.419 2.929", "Ru -2.713 3.721 0.000", "Ru 2.713 3.721 0.000", "Ru 4.065 -0.926 -1.972", "Ru 4.065 -0.926 1.972", "Ru -4.065 -0.926 -1.972"], "at_the_reference": ["Sb 0.000 0.000 0.000", "Ru 0.000 2.652 0.545", "Ru 0.000 -0.297 -2.697", "Ru -1.383 0.890 2.161", "Ru 1.383 0.890 2.161", "Ru 1.381 -2.071 -1.106", "Ru -1.381 -2.071 -1.106", "Ru 1.371 -1.782 1.600", "Ru -1.371 -1.782 1.600", "Ru 2.766 0.009 -0.008", "Ru -2.766 0.009 -0.008", "Ru -1.393 1.762 -1.620", "Ru 1.393 1.762 -1.620", "Ru 0.000 -0.863 3.661", "Ru -2.705 2.592 0.526", "Ru 2.705 2.592 0.526", "Ru 2.706 -0.287 -2.635", "Ru -2.706 -0.287 -2.635", "Ru 0.000 -3.754 0.518", "Ru 0.000 2.870 3.159", "Ru 0.000 -2.871 -3.168", "Ru 2.706 -0.864 3.667", "Ru -2.706 -0.864 3.667", "Ru -1.351 4.323 -1.064", "Ru 1.351 4.323 -1.064", "Ru 2.705 -3.754 0.518", "Ru -2.705 -3.754 0.518", "Ru -4.060 0.862 2.113", "Ru 4.060 0.862 2.113", "Ru 4.060 -2.024 -1.077"]}, "notes_on_the_results": {"doubts": ["The two farthest sites differ by 0.033 eV, or 8% of the largest energy near the fault, so the reference is that uncertain."]}, "run_times": ["r²SCAN relaxation of the perfect crystal, in the DFT code (2 atoms): 19 s on 8 vCPUs (AMD EPYC).", "a search of a boundary's structures on the learned potential PET-MAD (44 atoms): 78 s on 16 vCPUs (AMD EPYC).", "r²SCAN relaxation of a fault, with single points of it and of the perfect crystal, in the DFT code (44 atoms): 1,285 s on 16 vCPUs (AMD EPYC).", "a search of a guest's sites and forms on the learned potential PET-MAD (264 atoms): 66 s on 16 vCPUs (Intel Xeon).", "r²SCAN runs of the wide cell without a guest, in the DFT code, 2 runs (264 atoms): 813 to 910 s each on 16 vCPUs (AMD EPYC, Intel Xeon).", "r²SCAN relaxation and single point of a guest at one site, in the DFT code, 5 runs (264 atoms): 164 to 185 s each on one H200.", "PBEsol search for the perfect crystal's volume, in the DFT code (2 atoms): 7 s on 8 vCPUs (AMD EPYC).", "PBEsol single points on r²SCAN's structures, in the DFT code, 3 runs (264 atoms): 1,275 to 2,076 s each on 32 vCPUs (AMD EPYC).", "RPBE search for the perfect crystal's volume, in the DFT code (2 atoms): 9 s on 8 vCPUs (AMD EPYC).", "RPBE single points on r²SCAN's structures, in the DFT code, 3 runs (264 atoms): 1,411 to 2,544 s each on 32 vCPUs (AMD EPYC, Intel Xeon)."]}